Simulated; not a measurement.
{"reaction": "SnCl2 + Al(C2H5)3 → Sn(C2H5)Cl + Al(C2H5)2Cl", "what": "Exchange of ligands in the gas: Cl on Sn changes places with C2H5 on the Al of Al(C2H5)3.", "about": "One reaction of two uncharged molecules in the gas. The first is a precursor for atomic layer or chemical vapour deposition, a fragment of one or the product of its earlier exchanges, and the other a co-reactant, etchant, by-product or radical that it may meet. Such reactions run where doses overlap, and are only analogues of those on a surface. The reaction was listed by rule, so the same pair may react faster in another way, and its molecules may never have been made. Each is taken as a monomer, though some, such as BH3 and many of Al's, dimerise. Formulas show which atoms are joined, and no multiple bonds.", "method": {"program": "PySCF 2.15.1, in Gaussian basis sets with density fitting. Elements beyond Kr have scalar-relativistic core potentials, and lighter ones no relativity.", "search": "The learned potential OrbMol-v2 searched each molecule's shapes, conformers and spins. It sought the path from random guesses with the bonds half made, and by drawing the free molecules together, and followed each saddle down on both sides. Isomers of one complex are taken to interconvert freely.", "structures": "The lowest few forms of each molecule and the lowest path's saddles were relaxed in ωB97X-D3(BJ), in def2-TZVP with def2-SVP on C and H. So were that path's intermediates, and the reactants' complex and the deepest one where the potential binds them by over 34 kJ/mol, in one whole spin. That functional also gave the harmonic vibrations (by finite differences), the dipoles, the Mayer bond orders and the Hirshfeld charges, whose free atoms are spherical, spin-restricted Hartree–Fock ones.", "energies": "Single points on those structures in def2-TZVPD, with no counterpoise correction. ωB97M-V is the main method, and each molecule has the spin that is lowest in it. Open shells are unrestricted, and so is a singlet saddle, pair's complex or molecule with a partly filled d shell, where ωB97X-D3(BJ) finds that lower. Those states were tested for stability only in that functional, from which the others start. The d⁰ molecules of Cr, Ru and Os were tested too, unless a doubt says otherwise, but are taken as open shells only where all four functionals prefer that by 8 kJ/mol or more, since exact exchange favours it. Other singlet molecules are restricted and untested. r²SCAN has no exact exchange, and usually puts barriers too low. Spin–orbit coupling is left out, but for the levels of free O, OH and halogen atoms, which are from separate first-order PBE0 runs in our DFT code.", "CCSD(T)": "On restricted Hartree–Fock orbitals with a frozen core, in def2-TZVPP, plus MP2's change on going to def2-QZVPP. It isn't extrapolated to a complete basis. Transition metals' outer s and p shells, and the d shells of Ga to Br and In to I, are correlated in these valence bases with no counterpoise correction, which overbinds their saddles and complexes (by up to 26 kJ/mol, or 39%, in a few tests in MP2).", "thermal_terms": "Ideal gases at 1 bar, of rigid rotors with unscaled harmonic vibrations, each in one conformer. The entropy of modes under about 100 cm⁻¹ is damped by Grimme's formula. All the methods share these terms.", "rates": "Transition-state theory from the free reactants over each saddle, with Eckart's tunnelling. That is in series with their meeting, as hard spheres 5 Å across, and with the products' parting, by detailed balance with such a meeting (or for a single product, with its falling apart at kT/h). They're forward rates, in the limit of high pressure, with any complex in a steady state. An error of 10 kJ/mol changes one eightfold at 300 °C. The shared entropies' error can be tenfold too, and isn't in the spread."}, "known_errors": ["Against measurements on small molecules, ωB97M-V missed three of our five marks. Its reaction enthalpies are off by 7 kJ/mol on average (8%) in 27 cases with no transition metal, which passed, and by 20 (24%) in 14 with one, which missed. Its 16 rates of abstraction are off threefold on average, which passed. Its 12 other rates are off twentyfold, and their changes between like cases by 106%, which missed. The worst are its only two of transition metals: Ti(NMe2)4 with NH3 is ten million times too slow, for no known reason, and Fe(CO)4 with H2, which changes spin, 20,000 times too fast. Its 20 activation energies are off by 7 kJ/mol (42%), which missed. In that order CCSD(T), which lacks that Ti case, is off by 6%, 16%, elevenfold, eightfold and 21%. Four more cases have no calculated rate. Nearly all the rates are of silanes and germanes, and none is of Mo, W, Ru, Rh or Ir, nor of an exchange between centres, a silylation, an addition to an oxo or a transfer of O.", "In 47 random cases with a rate, most of them small, a separate search from other random starts gave one over ten times higher in 1 (2%), by 300,000 times, and over ten times lower in 2.", "DFT refines only the potential's lowest saddle for a stage, unless that fails. "], "molecules": {"SnCl2": {"spin": "singlet", "reacting_bonds": ["Sn–Cl 2.35 Å, order 1.01"], "charges_e": ["Sn +0.49"], "dipole_D": 3.31, "symmetry_number": 2}, "Al(C2H5)3": {"spin": "singlet", "reacting_bonds": ["Al–C 1.96 Å, order 1.03"], "charges_e": ["Al +0.57"], "dipole_D": 0.0, "symmetry_number": 3}, "Sn(C2H5)Cl": {"spin": "singlet", "reacting_bonds": ["Sn–C 2.17 Å, order 1.01"], "charges_e": ["Sn +0.41"], "dipole_D": 2.95, "symmetry_number": 1}, "Al(C2H5)2Cl": {"spin": "singlet", "reacting_bonds": ["Al–Cl 2.11 Å, order 1.14"], "charges_e": ["Al +0.56"], "dipole_D": 2.16, "symmetry_number": 2}}, "reaction_enthalpy_at_298_K_kJ_mol": {"ωB97M-V": -21.9, "PW6B95-D3(BJ)": -18.4, "PBE0-D3(BJ)": -19.8, "r²SCAN-D4": -18.1, "CCSD(T)": -27.9, "range": "9.8 kJ/mol, 46% of their mean size", "signs": "agree"}, "of_which_zero_point_kJ_mol": 2.6, "reaction_entropy_at_298_K_J_mol_K": 11.2, "ωB97M-V_reaction_free_energy_at_1_bar_kJ_mol": {"100 °C": -26.2, "200 °C": -27.5, "300 °C": -28.9, "400 °C": -30.3}, "paths": [{"whole_spin": "singlet", "tries": 116, "path": "The lowest found. A lower one may exist.", "stages": [{"no_barrier": "On the potential the free reactants can fall together into an intermediate with both the old and the new bonds with no barrier. ωB97X-D3(BJ) single points at 22 places on that approach, from +3 to -111 kJ/mol over those molecules in their lowest spins, show none over 4 kJ/mol, though one between two of them wouldn't show, and that functional and basis tend to bind more than ωB97M-V does."}, {"saddle_between": "an intermediate with both the old and the new bonds and the products' complex, by descents on the potential, whose saddle is like this one", "imaginary_mode_cm-1": "73i", "enthalpy_over_the_free_reactants_at_298_K_kJ_mol": {"ωB97M-V": -75.2, "PW6B95-D3(BJ)": -73.7, "PBE0-D3(BJ)": -72.4, "r²SCAN-D4": -70.0, "range": "5.2 kJ/mol, 7% of their mean size", "signs": "agree"}, "of_which_zero_point_kJ_mol": 6.5, "entropy_at_298_K_J_mol_K": -195.8, "parting": ["Sn–Cl 2.75 Å, order 0.35", "Al–C 3.04 Å, order 0.09"], "forming": ["Sn–C 2.20 Å, order 0.93", "Al–Cl 2.19 Å, order 0.84"], "charge_on_the_first_reactants_atoms_e": -0.07, "structure_Å": "Sn 0.00 0.00 0.00; Cl -2.09 0.95 0.74; Cl -1.12 -2.50 0.17; Al -2.85 -1.85 -1.01; C -2.89 -2.57 -2.82; H -3.38 -3.56 -2.71; H -1.89 -2.79 -3.21; C -3.69 -1.71 -3.81; H -4.70 -1.49 -3.43; H -3.20 -0.74 -3.99; H -3.81 -2.19 -4.79; C -0.72 0.05 -2.07; H -1.81 -0.16 -2.20; H -0.67 1.12 -2.33; C 0.12 -0.79 -3.03; H -0.24 -0.75 -4.07; H 1.17 -0.44 -3.04; H 0.15 -1.85 -2.74; C -4.46 -1.37 -0.05; H -4.67 -0.30 -0.21; H -5.28 -1.92 -0.55; C -4.44 -1.69 1.45; H -4.25 -2.76 1.64; H -5.40 -1.43 1.94; H -3.65 -1.12 1.97"}], "lowest_complexes_found": [{"what": "the products' complex", "enthalpy_over_the_free_reactants_at_298_K_kJ_mol": {"ωB97M-V": -151.5, "PW6B95-D3(BJ)": -149.2, "PBE0-D3(BJ)": -151.3, "r²SCAN-D4": -148.4, "range": "3.1 kJ/mol, 2% of their mean size", "signs": "agree"}, "entropy_at_298_K_J_mol_K": -177.2, "parting": ["Sn–Cl 2.61 Å, order 0.50", "Al–C 3.92 Å, order 0.00"], "forming": ["Sn–C 2.17 Å, order 1.02", "Al–Cl 2.29 Å, order 0.64"], "other_bonds_between_the_two": ["Cl–Al 2.30 Å, order 0.63"], "charge_on_the_first_reactants_atoms_e": 0.1}, {"what": "an intermediate with both the old and the new bonds", "enthalpy_over_the_free_reactants_at_298_K_kJ_mol": {"ωB97M-V": -93.3, "PW6B95-D3(BJ)": -96.8, "PBE0-D3(BJ)": -96.8, "r²SCAN-D4": -96.6, "range": "3.5 kJ/mol, 4% of their mean size", "signs": "agree"}, "entropy_at_298_K_J_mol_K": -191.5, "parting": ["Sn–Cl 2.58 Å, order 0.52", "Al–C 2.18 Å, order 0.52"], "forming": ["Sn–C 2.39 Å, order 0.54", "Al–Cl 2.28 Å, order 0.64"], "charge_on_the_first_reactants_atoms_e": 0.02}, {"what": "the reactants' complex", "enthalpy_over_the_free_reactants_at_298_K_kJ_mol": {"ωB97M-V": -57.6, "PW6B95-D3(BJ)": -64.6, "PBE0-D3(BJ)": -60.7, "r²SCAN-D4": -57.5, "range": "7.1 kJ/mol, 12% of their mean size", "signs": "agree"}, "entropy_at_298_K_J_mol_K": -182.5, "parting": ["Sn–Cl 2.45 Å, order 0.75", "Al–C 2.00 Å, order 0.96"], "forming": ["Sn–C 3.39 Å, order 0.05", "Al–Cl 2.46 Å, order 0.41"], "other_bonds_between_the_two": ["Sn–C 3.10 Å, order 0.13"], "charge_on_the_first_reactants_atoms_e": 0.17}]}], "rates": {"°C": [100, 200, 300, 400], "log10_rate_constant_cm3_per_molecule_and_s": {"ωB97M-V": [-9.6, -9.6, -9.8, -10.4], "PW6B95-D3(BJ)": [-9.6, -9.6, -9.9, -10.5], "PBE0-D3(BJ)": [-9.6, -9.6, -9.9, -10.6], "r²SCAN-D4": [-9.6, -9.6, -10.1, -10.8], "range": [0.0, 0.0, 0.3, 0.4]}, "ωB97M-V_log10_chance_per_collision": [0.0, 0.0, -0.3, -1.0], "ωB97M-V_limited_at_300_°C_by": "the reactants' meeting, so this is only a ceiling, and the need to line up can make the real rate far lower", "ωB97M-V_tunnelling_factor_at_the_highest_saddle": [1.0, 1.0, 1.0, 1.0]}, "doubts": ["Some of these results are doubtful; see the notes after them."], "notes_on_the_results": {"doubts": ["Its highest saddle lies below the free reactants in electronic energy, where transition-state theory overstates the rate."]}, "run_times": ["search over shapes, conformers and spins, with the learned potential OrbMol-v2, 4 runs (3 to 22 atoms): 10 to 98 s each on 4 vCPUs (AMD EPYC).", "ωB97X-D3(BJ) relaxations and vibrations, and single points in four functionals, in PySCF, 2 runs (3 to 9 atoms): 57 to 321 s each on 4 vCPUs (AMD EPYC).", "ωB97X-D3(BJ) relaxations and vibrations, and single points in four functionals, in PySCF, 2 runs (16 to 22 atoms): 462 to 856 s each on 8 vCPUs (AMD EPYC).", "search for a reaction's path, with the learned potential OrbMol-v2 (25 atoms): 1,294 s on 16 vCPUs (AMD EPYC).", "ωB97X-D3(BJ) single points along a path, in PySCF (25 atoms): 393 s on 16 vCPUs (AMD EPYC).", "ωB97X-D3(BJ) saddle search and vibrations, and single points in four functionals, in PySCF (25 atoms): 1,601 s on 16 vCPUs (AMD EPYC).", "ωB97X-D3(BJ) relaxation of a complex, its vibrations, and single points in four functionals, in PySCF, 3 runs (25 atoms): 1,347 to 2,084 s each on 16 vCPUs (AMD EPYC).", "CCSD(T) in a triple-zeta basis, and MP2 in that and a quadruple-zeta one, in PySCF (3 atoms): 56 s on 4 vCPUs (AMD EPYC).", "CCSD(T) in a triple-zeta basis, and MP2 in that and a quadruple-zeta one, in PySCF (22 atoms): 1,993 s on 32 vCPUs (AMD EPYC).", "CCSD(T) in a triple-zeta basis, and MP2 in that and a quadruple-zeta one, in PySCF (9 atoms): 164 s on 8 vCPUs (AMD EPYC).", "CCSD(T) in a triple-zeta basis, and MP2 in that and a quadruple-zeta one, in PySCF (16 atoms): 795 s on 16 vCPUs (AMD EPYC)."]}